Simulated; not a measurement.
{"material": "R-3m PtCoO₂(0001) on P6₃/mmc CaIn₂P₂(0001)", "family": "metals on semiconductors and insulators", "design": {"substrate": "CaIn2P2", "film": "PtCoO2", "fit": 1}, "method": "One abrupt interface between two stoichiometric slabs in vacuum, at 0 K, with the film strained to the substrate. Indices are on the axes of each space group's standard setting. Each crystal was relaxed beforehand in r²SCAN+rVV10 in VASP. The learned potential PET-MAD ranked its faces and endings, and with D3 chose the arrangement, and but for magnetic metals and some other magnets set the film's thinning and inner displacements and each slab's far face, which DFT holds as they are. r²SCAN+rVV10 in our DFT code (PAW, 480 eV, dipole correction) relaxed up to 6 Å on each side of the interface, and the same atoms of each slab alone, for up to three pairs of endings. The values are those of the pair with the highest work of separation less the cost of its two cuts, which is the potential's less what the bare slabs gain in DFT. Band edges are those of the unstrained bulk crystals in HSE06, plus any spin–orbit shift from r²SCAN in VASP, lined up by the atoms' potentials in each slab's middle, and followed to the interface along any field there.", "check_against_measurements": {"summary": "The barriers were compared with published measurements on 249 pairs, whatever face was measured and with a pair's two barriers related by its measured gap, and were 0.45 eV off for electrons and 0.53 for holes (root mean square), with the largest misses on wide gaps. Their differences between two substrates under one metal beat predicting none, though for electrons only narrowly without the gaps of over 5 eV, but those between two metals on one substrate didn't: they were 0.44 eV off against 0.38, though 70% of those measured at 0.2 eV or more had the right sign. The works were compared with those of 62 pairs, mostly from liquid drops on ceramics or glass and then raised by 28% (the median by which the solid metals' calculated surface energies exceed their liquids' measured surface tensions), and were 0.76 J/m² too high on average, most of all on nitrides, SiC and diamond, and their differences were worse than predicting none (1.04 against 0.54 J/m²). The dipole is unchecked. Where two metals' barriers were calculated to differ by 0.65 eV or more, the measured difference was typically a third of that, so a ranking of metals is the calculation's, and may not hold in real contacts. The 25 electron barriers that were calculated at 0.6 eV or less, with 1.5 eV or more for holes, were 0.5 eV too low on average. About a fifth of the library was added after this comparison: most of its magnets, ordered alloys and semimetals, every crystal of over 24 atoms, and those with Pr, Nd or a noble gas. Eleven electron barriers with those metals, seven of them Cr's, were then 0.77 eV off, or 0.43 without Cr on BN, which was 2.2 eV too low. Three more were stopped unfinished.", "properties": {"electron barrier": {"bar": "missed, with an error in a change of substrate of 0.63 eV, against a bar of 0.40 and 1.31 for predicting no change", "least_change_taken_as_resolved": "0.65 eV"}, "hole barrier": {"bar": "missed, with an error in a change of substrate of 0.80 eV, against a bar of 0.40 and 1.71 for predicting no change", "least_change_taken_as_resolved": "0.8 eV"}}, "failed": {"a barrier's change between two metals on one substrate": "an error of 0.44 eV, against a bar of 0.40 and 0.38 for predicting no change", "work of separation": "an error in a change of 1.04 J/m², against a bar of 0.45 and 0.54 for predicting no change"}}, "known_limit": "Against measurements of liquid metals on crystals with a gap, this method's works of separation did worse than predicting no change. They are those of ideal, clean faces, and can be many times the measured ones, above all on diamond, SiC and nitrides.", "warnings": ["Nothing tests how far the two crystals would react in time, or whether this interface could be grown. Other faces, endings or oxygen contents can give very different values."], "caution": "Some of these results are doubtful; see the notes after them.", "substrate": {"formula": "CaIn2P2", "space_group": "P6_3/mmc", "lattice_lengths_A": [4.036, 4.036, 17.422], "face": "(0001)", "cells_in_the_ending": 1, "outer_planes_before_relaxing": "In, P at 1.2 Å, Ca at 3.0 Å", "on_the_relaxed_bare_face": "each element's outermost atom lies at a depth of 0.0 Å for In, 1.6 Å for P and 3.6 Å for Ca", "hse06_gap_eV": 1.14, "r2scan_rvv10_gap_without_spin_orbit_coupling_eV": 0.86, "spin_orbit_coupling_included": true, "bare_ionisation_energy_eV": 4.52, "bare_electron_affinity_eV": 3.38}, "film": {"formula": "PtCoO2", "space_group": "R-3m", "lattice_lengths_A": [2.815, 2.815, 17.819], "face": "(0001)", "cells_in_the_ending": 1, "outer_planes_before_relaxing": "Pt, O at 2.0 Å, Co at 3.0 Å", "on_the_relaxed_bare_face": "each element's outermost atom lies at a depth of 0.0 Å for Pt, 2.1 Å for O and 3.1 Å for Co", "note": "The lattice lengths are the unstrained crystal's, and the bare levels the strained film's.", "bare_work_function_eV": 5.71}, "fit": "9 cells of PtCoO₂(0001) on 4 of CaIn₂P₂(0001), with [11-20] along [11-20], in 56.4 Å² and 132 atoms; the film is strained by −4.4% and −4.4% in the plane and +2.0% along its normal", "values": {"electron_barrier_eV": 1.08, "hole_barrier_eV": 0.06, "work_of_separation_J_per_m2": 3.71, "shortest_distance_across_A": 2.37, "interface_dipole_eV": 1.25}, "standard_errors": {}, "definitions": {"electron_barrier_eV": "The substrate's conduction edge less the Fermi level.", "hole_barrier_eV": "The Fermi level less the substrate's valence edge.", "work_of_separation_J_per_m2": "The energy to part the interface into two relaxed slabs, with the film still strained.", "shortest_distance_across_A": "The shortest distance between an atom of the substrate and one of the film.", "interface_dipole_eV": "How far joining raises the film's levels against the substrate's, from where a common vacuum level puts them."}, "search": ["the learned potential PET-MAD, with D3's dispersion, relaxed 32 placings of 2 pairs of endings, and has a work of separation of 3.42 J/m² for this one", "CaIn₂P₂ ends, before relaxing and in one cell of its face, in In, P at 1.2 Å, Ca at 3.0 Å", "PtCoO₂ ends, before relaxing and in one cell of its face, in Pt, O at 2.0 Å, Co at 3.0 Å"], "other_endings": ["in the same DFT with PtCoO₂ ending in O, Co at 1.0 Å, O at 1.9 Å, which ranks 0.41 J/m² behind: electron barrier 1.11 eV, hole barrier 0.03 eV, dipole +3.51 eV and work of separation 3.40 J/m², with a bare work function of 8.00 eV for PtCoO₂ and O–In nearest across (its joined cell's furthest atom, of In, moved 0.23 Å; less sure, for states deep in a bare slab's gap)"], "bonding": "shortest distance across 2.37 Å (Pt–P, the film's atom first); contacts within 1.17 times their covalent radii and 0.7 Å of both atoms' shortest: Pt–P 1.8 per nm² at 2.37 Å, Pt–In 17.7 per nm² at 2.52–2.87 Å", "structure": {"cell_A": [[8.071, 0.0, 0.0], [-4.036, 6.99, 0.0], [0.0, 0.0, 50.4]], "symbols": "In P Ca P In In P Ca P In In P Ca P In In P Ca P In In P Ca P In In P Ca P In In P Ca P In In P Ca P In In P Ca P In In P Ca P In In P Ca P In In P Ca P In O Co O Pt O Co O Pt O Co O Pt O Co O Pt O Co O Pt O Co O Pt O Co O Pt O Co O Pt O Co O Pt O Co O Pt O Co O Pt O Co O Pt O Co O Pt O Co O Pt O Co O Pt O Co O Pt O Co O Pt O Co O Pt", "substrate_atoms": 60, "positions_from_the_learned_potential_A": [[2.02, 1.16, 7.18], [0.0, 2.33, 8.44], [0.0, 0.0, 10.16], [2.02, 1.16, 11.98], [0.0, 2.33, 13.16], [0.0, 2.33, 15.94], [2.02, 1.16, 17.12], [0.0, 0.0, 18.9], [0.0, 2.33, 20.69], [2.02, 1.16, 21.87], [2.02, 1.16, 24.65], [0.0, 2.33, 25.83], [8.04, 0.02, 27.67], [2.02, 1.17, 29.3], [0.09, 2.38, 30.63], [-0.0, 4.66, 7.18], [-2.02, 5.83, 8.44], [-2.02, 3.5, 10.16], [0.0, 4.66, 11.98], [-2.02, 5.82, 13.16], [-2.02, 5.82, 15.94], [0.0, 4.66, 17.12], [-2.02, 3.49, 18.9], [-2.02, 5.82, 20.69], [0.0, 4.66, 21.87], [0.0, 4.66, 24.65], [-2.02, 5.82, 25.83], [6.05, 3.46, 27.67], [0.01, 4.65, 29.31], [-2.02, 5.82, 30.48], [6.05, 1.16, 7.18], [4.04, 2.33, 8.44], [4.04, 0.0, 10.16], [6.05, 1.16, 11.98], [4.04, 2.33, 13.16], [4.04, 2.33, 15.94], [6.05, 1.16, 17.12], [4.04, 0.0, 18.9], [4.04, 2.33, 20.69], [6.05, 1.16, 21.87], [6.05, 1.16, 24.65], [4.04, 2.33, 25.83], [4.06, 0.02, 27.67], [6.05, 1.16, 29.6], [3.95, 2.38, 30.63], [4.04, 4.66, 7.18], [2.02, 5.83, 8.44], [2.02, 3.5, 10.16], [4.04, 4.66, 11.98], [2.02, 5.82, 13.16], [2.02, 5.82, 15.94], [4.04, 4.66, 17.12], [2.02, 3.49, 18.9], [2.02, 5.82, 20.69], [4.04, 4.66, 21.87], [4.04, 4.66, 24.65], [2.02, 5.82, 25.83], [2.02, 3.49, 27.62], [4.03, 4.65, 29.31], [2.02, 5.72, 30.63], [2.03, 0.37, 43.22], [3.37, 1.15, 42.29], [4.72, 1.92, 41.22], [4.71, 1.92, 39.25], [4.72, 1.92, 37.25], [2.03, 0.37, 36.23], [3.36, 1.14, 35.23], [3.37, 1.18, 33.0], [4.72, 0.37, 43.22], [6.06, 1.15, 42.29], [-0.66, 1.92, 41.22], [-0.67, 1.92, 39.25], [-0.67, 1.92, 37.25], [4.71, 0.37, 36.22], [6.06, 1.15, 35.2], [6.06, 1.16, 33.1], [7.41, 0.37, 43.22], [0.68, 1.15, 42.29], [2.03, 1.92, 41.22], [2.02, 1.92, 39.25], [2.03, 1.93, 37.25], [7.41, 0.37, 36.22], [0.69, 1.14, 35.23], [0.67, 1.18, 33.0], [-0.66, 5.03, 43.22], [0.68, 5.81, 42.29], [2.03, 6.58, 41.22], [2.02, 6.58, 39.25], [2.03, 6.59, 37.25], [-0.67, 5.03, 36.23], [0.66, 5.8, 35.23], [0.69, 5.81, 33.0], [2.03, 5.03, 43.22], [3.37, 5.81, 42.29], [-3.35, 6.58, 41.22], [-3.36, 6.58, 39.25], [-3.36, 6.59, 37.26], [2.03, 5.03, 36.22], [3.39, 5.8, 35.23], [3.35, 5.81, 33.0], [4.72, 5.03, 43.22], [-2.01, 5.81, 42.29], [-0.66, 6.58, 41.22], [-0.67, 6.58, 39.25], [-0.66, 6.59, 37.26], [4.72, 5.03, 36.23], [-2.01, 5.81, 35.23], [-2.01, 5.82, 33.03], [0.68, 2.7, 43.22], [2.03, 3.48, 42.29], [3.37, 4.25, 41.22], [3.37, 4.25, 39.25], [3.37, 4.26, 37.25], [0.68, 2.7, 36.22], [2.03, 3.48, 35.24], [2.02, 3.49, 32.67], [3.37, 2.7, 43.22], [4.72, 3.48, 42.29], [-2.01, 4.25, 41.22], [-2.01, 4.25, 39.25], [-2.01, 4.25, 37.26], [3.37, 2.7, 36.22], [4.72, 3.49, 35.23], [4.7, 3.48, 33.0], [6.06, 2.7, 43.22], [-0.66, 3.48, 42.29], [0.68, 4.25, 41.22], [0.68, 4.25, 39.25], [0.68, 4.26, 37.25], [6.06, 2.71, 36.22], [-0.67, 3.49, 35.23], [-0.65, 3.48, 33.0]], "relaxed_positions_A": [[2.02, 1.16, 7.18], [0.0, 2.33, 8.44], [0.0, 0.0, 10.16], [2.02, 1.16, 11.98], [0.0, 2.33, 13.16], [0.0, 2.33, 15.94], [2.02, 1.16, 17.12], [0.0, 0.0, 18.9], [0.0, 2.33, 20.69], [2.02, 1.16, 21.87], [2.02, 1.16, 24.65], [0.0, 2.33, 25.83], [8.1, -0.02, 27.61], [2.01, 1.16, 29.23], [0.25, 2.48, 30.66], [-0.0, 4.66, 7.18], [-2.02, 5.83, 8.44], [-2.02, 3.5, 10.16], [0.0, 4.66, 11.98], [-2.02, 5.82, 13.16], [-2.02, 5.82, 15.94], [0.0, 4.66, 17.12], [-2.02, 3.49, 18.9], [-2.02, 5.82, 20.69], [0.0, 4.66, 21.87], [0.0, 4.66, 24.65], [-2.02, 5.82, 25.83], [6.05, 3.54, 27.6], [-0.02, 4.67, 29.22], [-2.02, 5.83, 30.5], [6.05, 1.16, 7.18], [4.04, 2.33, 8.44], [4.04, 0.0, 10.16], [6.05, 1.16, 11.98], [4.04, 2.33, 13.16], [4.04, 2.33, 15.94], [6.05, 1.16, 17.12], [4.04, 0.0, 18.9], [4.04, 2.33, 20.69], [6.05, 1.16, 21.87], [6.05, 1.16, 24.65], [4.04, 2.33, 25.83], [4.0, -0.01, 27.6], [6.04, 1.17, 30.55], [3.78, 2.47, 30.67], [4.04, 4.66, 7.18], [2.02, 5.83, 8.44], [2.02, 3.5, 10.16], [4.04, 4.66, 11.98], [2.02, 5.82, 13.16], [2.02, 5.82, 15.94], [4.04, 4.66, 17.12], [2.02, 3.49, 18.9], [2.02, 5.82, 20.69], [4.04, 4.66, 21.87], [4.04, 4.66, 24.65], [2.02, 5.82, 25.83], [2.01, 3.5, 27.58], [4.04, 4.67, 29.22], [2.01, 5.53, 30.66], [2.03, 0.38, 43.21], [3.38, 1.15, 42.28], [4.72, 1.93, 41.22], [4.72, 1.93, 39.24], [4.72, 1.93, 37.23], [2.02, 0.37, 36.21], [3.37, 1.14, 35.22], [3.35, 1.17, 33.0], [4.72, 0.38, 43.21], [6.07, 1.15, 42.28], [-0.66, 1.93, 41.22], [-0.66, 1.93, 39.24], [-0.67, 1.93, 37.23], [4.72, 0.38, 36.19], [6.06, 1.15, 35.14], [6.05, 1.16, 32.92], [7.41, 0.38, 43.21], [0.69, 1.15, 42.28], [2.03, 1.93, 41.22], [2.03, 1.93, 39.24], [2.03, 1.93, 37.24], [7.4, 0.38, 36.19], [0.69, 1.15, 35.22], [0.67, 1.16, 32.97], [-0.66, 5.04, 43.21], [0.69, 5.81, 42.28], [2.03, 6.59, 41.22], [2.03, 6.59, 39.24], [2.03, 6.59, 37.23], [-0.67, 5.04, 36.21], [0.67, 5.81, 35.22], [0.68, 5.81, 33.0], [2.03, 5.04, 43.21], [3.38, 5.81, 42.28], [-3.35, 6.59, 41.22], [-3.35, 6.59, 39.24], [-3.37, 6.6, 37.24], [2.03, 5.03, 36.2], [3.38, 5.81, 35.22], [3.36, 5.82, 32.97], [4.72, 5.04, 43.21], [-2.0, 5.81, 42.28], [-0.66, 6.59, 41.22], [-0.66, 6.59, 39.24], [-0.65, 6.6, 37.24], [4.72, 5.04, 36.21], [-2.01, 5.81, 35.21], [-2.02, 5.82, 33.02], [0.69, 2.71, 43.21], [2.03, 3.48, 42.28], [3.38, 4.26, 41.22], [3.38, 4.26, 39.24], [3.37, 4.26, 37.24], [0.69, 2.71, 36.2], [2.02, 3.48, 35.19], [2.01, 3.49, 32.68], [3.38, 2.71, 43.21], [4.73, 3.48, 42.28], [-2.0, 4.26, 41.22], [-2.01, 4.26, 39.24], [-2.01, 4.25, 37.24], [3.36, 2.71, 36.2], [4.72, 3.49, 35.22], [4.69, 3.5, 33.0], [6.07, 2.71, 43.21], [-0.66, 3.48, 42.28], [0.69, 4.26, 41.22], [0.68, 4.26, 39.24], [0.68, 4.26, 37.24], [6.06, 2.7, 36.19], [-0.67, 3.49, 35.22], [-0.66, 3.49, 33.0]], "largest_force_eV_per_A": 0.074}, "notes_on_the_results": {"warnings": ["The slab of CaIn₂P₂ carries a field, by which its levels are put 0.12 eV lower at the interface than in its middle. The values are less sure for that.", "Alone, the slab of CaIn₂P₂ has states deep in its gap, as a face that isn't fully reconstructed does. Its bare levels, the dipole and the work may therefore be far from a real surface's, and so may the line-up where the crystals hardly bond.", "The crystals have begun to react or mix, and the values include that. These atoms have lost at least half of their shortest bonds to their own crystal, and are bonded to the other: 1 P of CaIn₂P₂ (from Ca to Pt)."]}, "run_times": ["structure search with the learned potential PET-MAD and D3 (132 atoms): 282 s on 16 vCPUs (AMD EPYC).", "r²SCAN+rVV10 potentials and edges of a bulk crystal in our DFT code (10 atoms): 14 s on 16 vCPUs (Intel Xeon).", "HSE06 band edges of a bulk crystal in our DFT code (10 atoms): 13 s on 16 vCPUs (Intel Xeon).", "r²SCAN+rVV10 relaxation of a slab in our DFT code, 5 runs (60 to 132 atoms): 46 to 623 s each on 16 vCPUs (Intel Xeon).", "r²SCAN+rVV10 single point of a slab in our DFT code, 2 runs (132 atoms): 327 to 387 s each on 60 vCPUs (Intel Xeon).", "r²SCAN+rVV10 single point of a slab in our DFT code, 3 runs (60 to 72 atoms): 148 to 240 s each on 16 vCPUs (Intel Xeon)."]}